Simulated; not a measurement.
{"formula": "BaSr2Si3O9", "space_group": "P-1", "property": "dielectric response", "method": {"name": "r²SCAN perturbation theory, at 0 K", "program": "dft", "known_error": "In our tests against measurements, in r²SCAN, electronic permittivities of main-group and closed-shell compounds were typically 4% too high (65 crystals), and static ones under 20 were 4% off (85, mostly measured at room temperature)."}, "notes": ["The indices and the reflectance, at normal incidence, hold well below the gap and above the vibrations, and the polarisability is by Clausius and Mossotti's relation. A single permittivity is a mean over directions, and the single index and the reflectance follow from the mean electronic permittivity. The principal indices are listed lowest first, and the birefringence is their spread.", "Tensors have x along a and y in the plane of a and b, and a Born tensor is that of the atom at its site's listed position, with a row for each direction of the field. An element's sites are numbered in the structure's order.", "The listed frequencies are harmonic, at Γ and transverse, with each degenerate set given once. Stability away from Γ wasn't calculated.", "The remaining notes are on the crystal's structure and ground state.", "The gap in r²SCAN is typically 20 to 30% too narrow, by our tests."], "structure": {"cell": {"a": 6.93, "b": 6.949, "c": 9.882, "alpha": 82.87, "beta": 69.8, "gamma": 77.03}, "sites": [["Ba", "2i", 0.1932, 0.0617, 0.1529], ["Sr", "2i", 0.2548, 0.736, 0.5019], ["Sr", "2i", 0.4307, 0.571, 0.831], ["Si", "2i", 0.013, 0.5597, 0.2025], ["Si", "2i", 0.2233, 0.2293, 0.5238], ["Si", "2i", 0.3415, 0.1058, 0.7853], ["O", "2i", 0.0029, 0.3526, 0.6421], ["O", "2i", 0.109, 0.2431, 0.8734], ["O", "2i", 0.1147, 0.6173, 0.761], ["O", "2i", 0.1532, 0.1209, 0.4207], ["O", "2i", 0.2496, 0.4932, 0.1012], ["O", "2i", 0.3081, 0.0535, 0.6361], ["O", "2i", 0.3824, 0.9149, 0.8875], ["O", "2i", 0.3903, 0.3684, 0.4488], ["O", "2i", 0.4764, 0.7708, 0.2482]], "relaxed_in": "r²SCAN", "starting_structure": "a guess, made by putting other elements into another crystal's structure, and relaxing or resizing it with learned potentials"}, "values": {"static_permittivity": 9.95, "electronic_permittivity": 2.82, "ionic_permittivity": 7.13, "refractive_index": 1.68, "principal_refractive_indices": [1.665, 1.68, 1.689], "birefringence": 0.024, "reflectance_below_the_gap": 0.064, "electronic_polarisability_Å3_per_formula_unit": 19.6, "static_permittivity_tensor": [[9.55, 1.19, -0.95], [1.19, 10.8, -1.26], [-0.95, -1.26, 9.45]], "electronic_permittivity_tensor": [[2.81, -0.03, 0.01], [-0.03, 2.82, 0.02], [0.01, 0.02, 2.82]], "born_charges_e": [{"site": "Ba", "mean": 2.68, "tensor": [[2.5, -0.22, 0.15], [-0.24, 2.62, 0.19], [0.12, 0.2, 2.92]]}, {"site": "Sr1", "mean": 2.46, "tensor": [[2.51, -0.03, -0.2], [-0.03, 2.51, -0.13], [-0.13, -0.09, 2.35]]}, {"site": "Sr2", "mean": 2.5, "tensor": [[2.55, 0.09, 0.07], [0.08, 2.52, 0.09], [0.04, 0.06, 2.44]]}, {"site": "Si1", "mean": 2.99, "tensor": [[2.87, -0.3, -0.16], [-0.09, 3.2, 0.19], [-0.15, 0.23, 2.89]]}, {"site": "Si2", "mean": 2.97, "tensor": [[2.93, 0.11, 0.14], [0.12, 2.83, 0.13], [0.07, 0.05, 3.14]]}, {"site": "Si3", "mean": 2.9, "tensor": [[3.06, -0.2, 0.17], [-0.31, 2.76, -0.12], [0.21, -0.21, 2.89]]}, {"site": "O1", "mean": -1.81, "tensor": [[-1.59, 0.08, 0.01], [0.09, -1.63, -0.64], [0.02, -0.61, -2.23]]}, {"site": "O2", "mean": -1.81, "tensor": [[-1.83, 0.73, -0.01], [0.69, -2.04, 0.07], [0, 0.1, -1.55]]}, {"site": "O3", "mean": -1.88, "tensor": [[-1.99, -0.05, 0.17], [-0.21, -2.06, 0.11], [0.12, 0.05, -1.59]]}, {"site": "O4", "mean": -1.86, "tensor": [[-1.83, -0.16, -0.36], [-0.17, -1.71, -0.31], [-0.41, -0.33, -2.02]]}, {"site": "O5", "mean": -1.83, "tensor": [[-2.07, 0.2, 0.37], [0.19, -1.56, -0.09], [0.38, -0.08, -1.86]]}, {"site": "O6", "mean": -1.79, "tensor": [[-1.64, 0.11, -0.64], [0.08, -1.61, 0.12], [-0.62, 0.16, -2.14]]}, {"site": "O7", "mean": -1.87, "tensor": [[-1.58, 0.08, -0.1], [0.1, -2.11, 0.13], [-0.05, 0.16, -1.93]]}, {"site": "O8", "mean": -1.79, "tensor": [[-1.88, -0.23, 0.22], [-0.24, -1.8, 0.16], [0.27, 0.21, -1.7]]}, {"site": "O9", "mean": -1.85, "tensor": [[-2.0, -0.21, 0.16], [-0.07, -1.92, 0.11], [0.12, 0.1, -1.63]]}], "infrared_active_frequencies_cm-1": [49, 67, 96, 108, 120, 132, 135, 145, 167, 176, 182, 193, 214, 231, 238, 282, 290, 308, 334, 342, 374, 377, 385, 453, 455, 465, 475, 483, 493, 566, 638, 679, 712, 829, 907, 911, 934, 944, 974, 1004, 1012, 1029], "permittivity_that_each_adds": [1.07, 0.86, 0.15, 0.17, 0.13, 0.78, 0.65, 0.49, 0.55, 0.22, 0.11, 0.01, 0.22, 0.25, 0.13, 0.03, 0.05, 0.04, 0.09, 0.0, 0.05, 0.03, 0.05, 0.08, 0.06, 0.07, 0.1, 0.03, 0.02, 0.01, 0.03, 0.08, 0.08, 0.0, 0.07, 0.04, 0.04, 0.08, 0.09, 0.02, 0.02, 0.07], "other_optical_frequencies_cm-1": [46, 67, 78, 88, 90, 99, 113, 121, 124, 144, 156, 173, 185, 199, 211, 226, 234, 241, 283, 292, 312, 326, 342, 360, 365, 396, 441, 458, 465, 484, 486, 495, 573, 635, 715, 721, 830, 913, 916, 926, 939, 981, 1000, 1029, 1045], "highest_polar_longitudinal_frequency_cm-1": 1093}, "ground_state": {"method": "r²SCAN", "program": "dft", "energy_above_hull_meV_per_atom": 2, "magnetic_order": "none"}, "notes_on_the_results": {"notes": ["Of the 7.13 that the ions add to the mean permittivity, 1.07 comes from the vibration at 49 cm⁻¹ (kinetic energy 43% Ba, 38% Sr and 15% O), 0.86 from that at 67 cm⁻¹ (37% Sr, 35% Ba and 22% O) and 0.78 from that at 132 cm⁻¹ (55% O, 22% Sr and 17% Si). The polar vibrations' mean frequency, weighted by what each adds and taken over inverse squares, is 93 cm⁻¹.", "The lowest optical vibration's kinetic energy is 87% Ba, and the highest one's 52% O and 48% Si.", "The structure's symmetry forbids piezoelectricity."]}, "run_times": {"this_property": ["r²SCAN DFPT Γ-point phonons, permittivity and Born charges with their ground state (30 atoms, 24 k-points, further k-points of its own for the field's response): 3.7 min on 16 vCPUs (Intel Xeon)."]}}